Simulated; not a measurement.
{"property": "nucleation of a metal on a surface: a small cluster, flat against heaped", "metal": "Rh", "atoms": 4, "substrate": "Ru(0001), with a quarter layer of O in hcp hollows (2×2)", "series": ["Rh clusters on Ru(0001), with a quarter layer of O in hcp hollows (2×2), by the number of atoms", "Clusters of 4 atoms on Ru(0001), with a quarter layer of O in hcp hollows (2×2), by the metal", "Clusters of 4 Rh atoms, by the substrate"], "slab": "The slab was cut from the bulk crystal, with 4 atomic layers. The lowest 2 are held at the bulk's places. Its cell has 68 atoms.", "method": "Plane-wave PAW DFT, with a dipole correction, a 3×3 k-mesh and 0.15 eV of Gaussian smearing, from which the energies are extrapolated to none. r²SCAN+rVV10 (cutoff 570 eV) chose the structures. RPBE (510 eV) and PBEsol (510 eV) relaxed those again wherever they give a value, with no wider search. All are on r²SCAN+rVV10's lattice. In the DFT code each final energy had a search for lower electronic states with collinear spins, which doesn't try every magnetic order. There is no spin–orbit, zero-point or thermal term, and no vibrations were calculated. The free atom is in each method's lowest state, which needn't be the real atom's.", "search": "The learned potentials PET-MAD-S v1.6.0 and PET-OMat-S v1.0.0 (with D3) and a third one relaxed 450 random, grown and altered starts, and any that split or came within 4.3 Å of its periodic image was dropped. r²SCAN+rVV10 at 450 eV on a 2×2 k-mesh shifted off Γ began to relax 22 of their low structures, and went on with 5, of which 3 had the full settings. A potential also chose some of the relaxations' steps, but every structure here ends on DFT's own forces (at most 0.06 eV/Å, or 0.08 in the other relaxed methods).", "definitions": "A cluster is heaped if an atom sits on top of others, or stands over 1.2 Å above one and clearly further from the slab, so an upright one counts. Any other is called flat, and can be tilted, puckered or even three-dimensional. Either may be a saddle. One under which a bond of the slab has parted counts apart, as reacted. Reactions, alloying and defects weren't searched for. But for their difference, the energies are of the lower of flat and heaped, and a positive binding is a gain.", "known_errors": "This method missed our own marks against measurements. In r²SCAN+rVV10, dimers' binding on metals had a median error of 47% (0.09 eV; always guessing the measured median gives 34%), too strong in 6 of 14, with the right sign in 10 of 11 changes over 0.1 eV. Lone atoms' binding, nearly all on metals, had a median error of 26% (0.53 eV; always guessing the measured median gives 15%), too strong in 21 of 26, with the right sign in 48 of 62 changes over 0.1 eV. Whether the flat cluster of six is the lower gave the observed wetting in 50 of 59 pairs, and wrongly said 'wets' in 9 and 'does not wet' in 0, while guessing that metals alone are wetted gets 50. No nitride, silica or passivated face was among these. A search of twice the effort from another seed, on 25 random pairs of this sort, ended over 0.1 eV lower for 8 of 129 structures and as much higher for 1 (by at most 1.2 eV, or 11% of that one's binding against free atoms). It found 6 forms that the first hadn't, and missed 3. With a denser mesh (and a metal one layer thicker) or a wider sheet, the binding per atom of 12 clusters of four against free atoms moved by at most 0.09 eV (2%). Heaped less flat moved by at most 0.11 eV (10% of its mean size), but for one case whose new search missed the lowest heap, by 2.0 eV.", "doubts": ["Some of these results are doubtful; see the notes after them."], "energies_eV": {"heaped less flat, for the whole cluster (positive if flat is lower)": {"r²SCAN+rVV10": 0.89, "RPBE": 0.46, "PBEsol": 0.67}, "binding per atom, against lone adatoms": {"r²SCAN+rVV10": 0.56, "RPBE": 0.47, "PBEsol": 0.58}, "binding of the last atom, against a lone adatom": {"r²SCAN+rVV10": 0.62, "RPBE": 0.57, "PBEsol": 0.72}, "energy per atom over the bulk metal": {"r²SCAN+rVV10": 1.17, "RPBE": 1.04, "PBEsol": 1.23}, "binding per atom, against free atoms": {"r²SCAN+rVV10": 4.62, "RPBE": 3.95, "PBEsol": 5.45}, "binding against two clusters, of 2 and 2 atoms": {"r²SCAN+rVV10": 1.03, "RPBE": 0.76, "PBEsol": 0.96}}, "agreement_on_the_sign": {"heaped less flat, for the whole cluster (positive if flat is lower)": "all 3 methods agree", "binding per atom, against lone adatoms": "all 3 methods agree"}, "reacted_over_the_lowest_intact_in_r²SCAN+rVV10_eV": -0.92, "structures_in_r²SCAN+rVV10": {"surface_cell_ang": [[10.79, 0.0], [-5.39, 9.34]], "flat": {"shape": "planar", "raised_atoms": 0, "distances_between_neighbours_ang": [2.55, 2.58, 2.6, 2.63], "each_atom's_nearest_in_the_slab_ang": ["Ru 2.53, Ru 2.53, Ru 2.69", "Ru 2.50, Ru 2.55, Ru 2.59", "Ru 2.52, Ru 2.53, Ru 2.67", "Ru 2.52, Ru 2.54, Ru 2.58"], "heights_over_the_clean_slab's_highest_atom_but_H_ang": [0.95, 0.89, 0.94, 0.89], "largest_move_of_a_slab_atom_but_H_ang": 0.21, "bader_charge_e": -0.09, "atoms'_Hirshfeld_moments_muB": [0.6, 0.4, 0.9, 0.1], "moment_of_the_cell_muB": 2.8, "work_function_eV": 4.3, "binding_within_the_cluster_lifted_off_and_frozen_eV": 7.03, "binding_of_that_frozen_cluster_to_the_slab_eV": 11.45, "distance_to_its_periodic_image_ang": 5.6, "atoms_from_its_middle_ang": ["Rh 0.65 2.24 0.03", "Rh -0.63 -0.05 -0.02", "Rh 1.97 0.02 0.02", "Rh -1.99 -2.21 -0.03"], "nearest_slab_atoms_ang": ["Ru 0.71 -0.78 -2.01", "Ru -2.03 -0.76 -2.09", "Ru -0.66 1.55 -2.01", "Ru 2.01 1.56 -1.99", "Ru -0.71 -3.17 -2.01", "Ru -3.32 -3.14 -2.04", "Ru 3.36 -0.77 -2.12", "Ru 0.68 3.87 -2.11", "O -4.78 -2.33 -0.90", "O 0.80 -2.51 -0.88", "O -2.15 2.41 -0.90", "O 3.52 2.41 -0.89"]}, "heaped": {"shape": "three-dimensional", "raised_atoms": 1, "distances_between_neighbours_ang": [2.45, 2.45, 2.45, 2.59, 2.59, 2.59], "each_atom's_nearest_in_the_slab_ang": ["Ru 2.55, Ru 2.57, Ru 2.57, O 2.94", "Ru 4.01", "Ru 2.55, Ru 2.58, Ru 2.58, O 2.94", "Ru 2.55, Ru 2.58, Ru 2.58"], "heights_over_the_clean_slab's_highest_atom_but_H_ang": [0.93, 2.87, 0.93, 0.93], "largest_move_of_a_slab_atom_but_H_ang": 0.12, "bader_charge_e": 0.05, "atoms'_Hirshfeld_moments_muB": [0.0, 0.0, 0.0, 0.0], "moment_of_the_cell_muB": 0.0, "work_function_eV": 4.53, "binding_within_the_cluster_lifted_off_and_frozen_eV": 9.21, "binding_of_that_frozen_cluster_to_the_slab_eV": 8.38, "distance_to_its_periodic_image_ang": 8.2, "atoms_from_its_middle_ang": ["Rh -1.30 0.75 -0.48", "Rh 0.00 0.00 1.45", "Rh 1.30 0.75 -0.48", "Rh 0.00 -1.50 -0.48"], "nearest_slab_atoms_ang": ["Ru 0.00 0.00 -2.55", "Ru -1.42 2.33 -2.51", "Ru -2.73 0.06 -2.51", "Ru 2.73 0.06 -2.51", "Ru 1.31 -2.40 -2.51", "Ru 1.42 2.33 -2.51", "Ru -1.31 -2.39 -2.51", "O 2.79 -1.61 -1.38", "O 0.00 3.23 -1.38", "O -2.79 -1.61 -1.38"]}, "reacted": {"shape": "planar", "distances_between_neighbours_ang": [2.57, 2.57, 2.58, 2.64, 2.64], "each_atom's_nearest_in_the_slab_ang": ["Ru 2.53, Ru 2.58, Ru 2.66", "Ru 2.54, Ru 2.60, Ru 2.60", "O 2.03", "Ru 2.53, Ru 2.55, Ru 2.63"], "heights_over_the_clean_slab's_highest_atom_but_H_ang": [0.94, 0.91, 0.8, 0.9], "slab_bonds_parted": {"O–Ru": 2}, "largest_move_of_a_slab_atom_but_H_ang": 2.09, "bader_charge_e": -0.01, "atoms'_Hirshfeld_moments_muB": [0.5, 0.8, 0.4, 0.8], "moment_of_the_cell_muB": 3.8, "work_function_eV": 4.55, "distance_to_its_periodic_image_ang": 7.2, "atoms_from_its_middle_ang": ["Rh 0.64 1.11 0.05", "Rh 1.97 -1.09 0.02", "Rh -0.61 -1.13 -0.08", "Rh -2.00 1.11 0.01"], "nearest_slab_atoms_ang": ["O -1.36 -2.99 -0.44", "Ru -0.65 0.55 -2.05", "Ru 0.80 -1.88 -2.08", "Ru -2.12 -1.91 -1.98", "Ru -3.31 0.45 -2.08", "Ru 2.04 0.50 -2.03", "Ru 3.36 -1.88 -2.03", "Ru -1.95 2.80 -1.99", "Ru 0.64 2.79 -2.02", "O 4.78 -1.05 -0.86", "O -3.38 3.64 -0.85", "O 2.06 3.61 -0.87"]}}, "lone_adatom": {"binding_against_the_free_atom_eV": {"r²SCAN+rVV10": 4.06, "RPBE": 3.48, "PBEsol": 4.87}, "in_r²SCAN+rVV10": {"each_atom's_nearest_in_the_slab_ang": ["Ru 2.42, Ru 2.50, Ru 2.50"], "heights_over_the_clean_slab's_highest_atom_but_H_ang": [0.78], "largest_move_of_a_slab_atom_but_H_ang": 0.11, "bader_charge_e": 0.02, "atoms'_Hirshfeld_moments_muB": [0.6], "moment_of_the_cell_muB": 3.6, "work_function_eV": 4.79}}, "free_atom's_unpaired_electrons": {"r²SCAN+rVV10": 3.0, "RPBE": 3.0, "PBEsol": 3.0}, "bulk_metal_cohesive_energy_eV": {"r²SCAN+rVV10": 5.79, "RPBE": 4.99, "PBEsol": 6.67}, "clean_slab_in_r²SCAN+rVV10": {"work_function_eV": 5.3}, "other_runs": "Those of the lone adatom, the clean slab and the other references are in this pair's record of two atoms, and each smaller cluster's in its own.", "notes_on_the_results": {"doubts": ["With 4 Rh a learned potential gave a lower structure that came too near its periodic image, such as an endless chain, so a larger cell may hold a lower and longer shape.", "With 3 and 4 Rh a reacted structure lies lower in r²SCAN+rVV10, so the intact ones that the energies use are only metastable.", "The program questioned the state or energy of the lone adatom in r²SCAN+rVV10 (unconfirmed_state).", "The clean slab is magnetic in r²SCAN+rVV10, which may be an artefact, and the energies there include whatever of that magnetism the metal quenches."]}, "run_times": ["relaxations with a learned potential, and not DFT, 5 runs (72 atoms): 1 to 15 s each on one shared H100.", "search for a cluster's structures on the learned potential PET-MAD-S v1.6.0 (72 atoms): 558 s on 8 vCPUs (AMD EPYC).", "search for a cluster's structures on the learned potential PET-OMat-S v1.0.0 (72 atoms): 314 s on 8 vCPUs (AMD EPYC).", "r²SCAN+rVV10 points of a first look at a cluster, in the DFT code, 11 runs (72 atoms): 194 to 606 s each on 8 vCPUs (AMD EPYC, Intel Xeon).", "r²SCAN+rVV10 points of a first look at a cluster (first steps chosen on PET-MAD-S v1.6.0, corrected to them), in the DFT code, 5 runs (72 atoms): 187 to 623 s each on 8 vCPUs (AMD EPYC, Intel Xeon).", "r²SCAN+rVV10 points of a first look at a cluster (first steps chosen on PET-OMat-S v1.0.0, corrected to them), in the DFT code, 6 runs (72 atoms): 208 to 593 s each on 8 vCPUs (AMD EPYC, Intel Xeon).", "r²SCAN+rVV10 points that relax a cluster, with the search for lower states (first steps chosen on PET-OMat-S v1.0.0, corrected to them), in the DFT code, 3 runs (72 atoms): 1,100 to 2,463 s each on 16 vCPUs (AMD EPYC, Intel Xeon).", "RPBE points that relax a cluster, with the search for lower states (first steps chosen on PET-OMat-S v1.0.0, corrected to them), in the DFT code, 2 runs (72 atoms): 565 to 630 s each on 16 vCPUs (AMD EPYC, Intel Xeon).", "PBEsol points that relax a cluster, with the search for lower states (first steps chosen on PET-OMat-S v1.0.0, corrected to them), in the DFT code, 2 runs (72 atoms): 1,181 to 1,294 s each on 16 vCPUs (Intel Xeon).", "r²SCAN+rVV10 single points of a cluster lifted off its slab, with the search for lower states, in the DFT code, 2 runs (4 atoms): 326 to 1,188 s each on 8 vCPUs (AMD EPYC, Intel Xeon)."]}